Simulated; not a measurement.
{"formula": "CuV2F12", "space_group": "P-1", "property": "magnetic ground state among collinear orders", "method": {"name": "r²SCAN+rVV10", "program": "dft", "known_error": "On insulators without a U in our tests, it told rightly whether a magnet has a net moment or is an antiferromagnet in 124 of 135, missed measured ordered moments by 0.4 μB on average, and gave an order to 9 of 22 that really have none. Its competing phases and elements may have used one too. Put on one zero, their energies agreed within 0.13 meV per atom in nine of ten, but about one magnetic run in fifty ended in another state."}, "notes": ["The moments are spins alone, and a site's is that within a sphere whose radius is about 0.4 of its atom's shortest bond.", "A label such as F2 counts that element's sites, in the structure's order.", "Without a U, the gap in r²SCAN+rVV10 of a compound with moments on an open d shell can be several times too narrow."], "caution": "Some of these results are doubtful; see the notes after them.", "values": {"magnetic_order": "ferromagnetic", "kind_of_order_is_decided_in_this_method": false, "net_moment_μB_per_formula_unit": 1.0, "magnetisation_T": 0.065, "site_moments_μB": {"Cu": 0.78, "F2": 0.05, "F4": 0.05}, "list_of_orders": [{"order": "spins opposed in none of the Cu–Cu pairs at 4.82 Å, none at 5.13 Å and all at 8.43 Å", "energy_meV_per_magnetic_atom": 0.0}, {"order": "parallel spins", "energy_meV_per_magnetic_atom": 0}, {"order": "spins opposed in all of the Cu–Cu pairs at 4.82 Å, none at 5.13 Å and all at 8.43 Å", "energy_meV_per_magnetic_atom": 0.4}, {"order": "spins opposed in all of the Cu–Cu pairs at 4.82 Å, none at 5.13 Å and none at 8.43 Å", "energy_meV_per_magnetic_atom": 0.4}]}, "structure": {"cell": {"a": 4.825, "b": 5.131, "c": 8.432, "alpha": 75.56, "beta": 87.9, "gamma": 62.92}, "sites": [["Cu", "1a", 0, 0, 0], ["V", "2i", 0.2285, 0.5108, 0.7321], ["F", "2i", 0.1705, 0.2662, 0.2781], ["F", "2i", 0.1937, 0.2551, 0.9312], ["F", "2i", 0.2068, 0.2691, 0.6307], ["F", "2i", 0.2576, 0.7393, 0.8708], ["F", "2i", 0.2849, 0.741, 0.5632], ["F", "2i", 0.3601, 0.7124, 0.2124]], "relaxed_in": "r²SCAN+rVV10", "starting_structure": "a guess, made by putting other elements into another crystal's structure, and relaxing or resizing it with learned potentials"}, "ground_state": {"method": "r²SCAN+rVV10", "program": "dft", "energy_above_hull_meV_per_atom": 0}, "notes_on_the_results": {"notes": ["By their coarse meshes of k-points, the list's energies can be several meV off.", "The lowest orders that were compared lie within 1 meV per magnetic atom of each other, so in this method the crystal would order only below about 10 K, if at all, unless other pairs of spins couple more strongly.", "The magnetic order is undecided, since the lowest states are too close to rank with confidence. One of them has opposed spins and no net moment, and the values are for another.", "This is the lowest state found from nine collinear starts. The list's distances and energies, per Cu, are from rougher runs with fewer k-points, on the structure relaxed from parallel spins. With the full k-points, and relaxed only where that promised a gain, the best other state lies within 0.1 meV per Cu of it. In the rougher runs, an opposed order at +0.7 meV per Cu has a gap in r²SCAN+rVV10 that is 0.07 eV wider than parallel spins'. The list leaves out further states, from +0.5 up."]}}